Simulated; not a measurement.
{"title": "Ordered monolayers of R–PO(OH)₂ (R = phenyl) on bare MgO(100)", "method": "Plane-wave PAW DFT in VASP 6.6.1, at 0 K with no vibrations. rev-vdW-DF2 relaxed the structures, and r²SCAN+rVV10, optB88-vdW and BEEF-vdW are single points on those. The three vdW-DFs use VASP's recommended PAW datasets at 500 eV, and r²SCAN+rVV10 harder ones at 600 eV. The single points have real-space projectors, a dipole correction and on a metal a finer mesh of k-points than the relaxations. Smearing is Gaussian, of 0.15 eV on a metal and otherwise 0.03, and energies are extrapolated to none. At each density, rigid molecules with extended chains were packed from random starts, the learned potential PET-MAD-S with D3 relaxed and varied the best of those, and DFT relaxed the lowest few. The free molecule is the lowest of up to four conformers, with its chain extended. A second search on the potential began from the lowest arrangements of the heads and their protons that it had found with ethyl tails.", "known_errors": "This kind of calculation missed our marks against measured monolayers, each of which was compared at its measured density, or else at the one with the lowest energy per molecule. For 33 layers the change of work function was off by 0.5 to 0.6 eV (69 to 87%, by the functional), mostly too negative, which is about as poor as guessing one value. Only 8 of those were measured from a clean face, and there rev-vdW-DF2 was off by 0.4 eV (56%). The tilts of 22 were off by 23° (109%), mostly too large. The thicknesses of 13 were off by 18%, and the densities of 18 by 19%, both mostly too small. The energies are unchecked. A second, harder search of 55 random layers found a packing over 0.1 eV lower for 3 of them, by up to 0.3 eV (16%). It moved their changes of work function, which depend strongly on the packing, by about 0.14 eV (12%) on average, and by up to 1.6 eV. Finer k-points moved 16 layers' energies by at most 0.02 eV (0.3% on average). The layer is a perfect crystal with at most three molecules in its cell, on a flat face. So small a cell can space the heads unevenly, which overstates a layer's crowding. A real layer has disordered chains, domains and pinholes, and may rebuild the face, as thiolates do on Cu, Ag and Au by binding adatoms. The search started from the stated form of the head, with acidic protons free to move, so another form may be lower. No barrier to forming the layer, or to its falling apart, was calculated. The energies leave out the entropy that a gas loses on binding, and any solvent, so they don't by themselves say which density forms. ", "face": {"name": "bare MgO(100)", "made": "The slab was cut from the bulk crystal, with 3 planes, of which the lowest is held. Its back is bare and relaxed. It keeps the lattice constants of r²SCAN+rVV10, and was relaxed again in each layer's own cell."}, "molecule": {"formula": "C₆H₇O₃P", "smiles": "OP(=O)(O)c1ccccc1", "R": "phenyl"}, "equation": "R–PO(OH)₂ → RPO₃H* + H*", "notation": "* marks what is on the face, and a negative energy is downhill from the clean face and the gas. The H* is on one of the face's anions. A tilt is from the face's normal, and the thickness runs from the clean face's highest atom to each molecule's highest, both other than H, and is averaged over the cell's molecules. The change of work function is that of the vacuum level over the face, against that under the slab. It leaves out band bending.", "layers": [{"molecules_per_nm²": 4.55, "area_per_molecule_Å²": 22.0, "molecules_in_the_cell": 2, "k_points": "3×3", "energy_of_the_equation_per_molecule_eV": {"rev-vdW-DF2": -2.87, "r²SCAN+rVV10": -3.2, "optB88-vdW": -3.2, "BEEF-vdW": -2.37}, "energy_per_area_in_rev-vdW-DF2_eV_per_nm²": -13.1, "change_of_work_function_eV": {"rev-vdW-DF2": -0.83, "r²SCAN+rVV10": -0.75, "optB88-vdW": -0.83, "BEEF-vdW": -0.73}, "tilt_of_each_tail_degrees": [3, 31], "thickness_Å": 7.2, "each_molecule's_bonds_to_the_face_Å": ["O–Mg 2.04, O–Mg 2.07, O–Mg 2.10, O–Mg 2.23, O–Mg 2.24", "O–Mg 2.11, O–Mg 2.11, O–Mg 2.22"], "packings_relaxed_with_the_potential": 462, "DFT's_other_packings_above_it_eV_per_molecule": [0.11, 0.35], "doubts": ["Some of these results are doubtful; see the notes after them."], "notes_on_the_results": {"doubts": ["Protons moved as it relaxed. In each cell the molecules have given 3 to the face, where by the equation they give 2. The values are of the relaxed structure.", "The molecules have pulled 1 Mg a cell out of the face, so they may go on to etch it."]}}, {"molecules_per_nm²": 3.79, "area_per_molecule_Å²": 26.4, "molecules_in_the_cell": 2, "k_points": "3×2", "energy_of_the_equation_per_molecule_eV": {"rev-vdW-DF2": -2.82, "r²SCAN+rVV10": -3.12, "optB88-vdW": -3.13, "BEEF-vdW": -2.51}, "energy_per_area_in_rev-vdW-DF2_eV_per_nm²": -10.7, "change_of_work_function_eV": {"rev-vdW-DF2": -0.69, "r²SCAN+rVV10": -0.63, "optB88-vdW": -0.7, "BEEF-vdW": -0.61}, "tilt_of_each_tail_degrees": [22, 12], "thickness_Å": 7.2, "each_molecule's_bonds_to_the_face_Å": ["O–Mg 1.98, O–Mg 2.00, O–Mg 2.26, O–Mg 2.29", "O–Mg 1.94, O–Mg 2.08, O–Mg 2.13"], "packings_relaxed_with_the_potential": 478, "DFT's_other_packings_above_it_eV_per_molecule": [0.07, 0.07, 0.2], "doubts": ["Some of these results are doubtful; see the notes after them."], "notes_on_the_results": {"doubts": ["Protons moved as it relaxed. In each cell the molecules have given 3 to the face, where by the equation they give 2. The values are of the relaxed structure.", "The molecules have pulled 1 Mg a cell out of the face, so they may go on to etch it."]}}, {"molecules_per_nm²": 3.25, "area_per_molecule_Å²": 30.8, "molecules_in_the_cell": 2, "k_points": "2×3", "energy_of_the_equation_per_molecule_eV": {"rev-vdW-DF2": -2.5, "r²SCAN+rVV10": -2.79, "optB88-vdW": -2.79, "BEEF-vdW": -2.23}, "energy_per_area_in_rev-vdW-DF2_eV_per_nm²": -8.1, "change_of_work_function_eV": {"rev-vdW-DF2": 0.33, "r²SCAN+rVV10": 0.42, "optB88-vdW": 0.34, "BEEF-vdW": 0.44}, "tilt_of_each_tail_degrees": [52, 26], "thickness_Å": 6.5, "each_molecule's_bonds_to_the_face_Å": ["O–Mg 2.01, O–Mg 2.03", "O–Mg 2.07, O–Mg 2.11"], "packings_relaxed_with_the_potential": 416, "DFT's_other_packings_above_it_eV_per_molecule": [0.01, 0.11, 0.23]}], "between_the_densities": {"molecules_per_nm²_with_the_lowest_energy_per_molecule": {"rev-vdW-DF2": 4.55, "r²SCAN+rVV10": 4.55, "optB88-vdW": 4.55, "BEEF-vdW": 3.79}, "one_density_is_within_0.05_eV_of_the_lowest_in_every_method": false, "energy_of_each_added_molecule_eV": {"from 3.25 to 3.79 per nm²": {"rev-vdW-DF2": -4.8, "r²SCAN+rVV10": -5.1, "optB88-vdW": -5.2, "BEEF-vdW": -4.2}, "from 3.79 to 4.55 per nm²": {"rev-vdW-DF2": -3.1, "r²SCAN+rVV10": -3.6, "optB88-vdW": -3.6, "BEEF-vdW": -1.7}}, "note": "An added molecule's energy is a small difference between two layers, which magnifies their errors several times."}, "structure_of_one_layer": {"molecules_per_nm²": 4.55, "cell_Å": [[-5.933, 2.966, 0.0], [-2.966, -5.933, 0.0], [0.0, 0.0, 30.0]], "atoms_Å": ["Mg -5.95 -0.01 1.04 held", "O -4.47 -1.49 1.00 held", "Mg -4.49 -1.50 3.15", "O -5.98 -0.02 3.19", "Mg -5.92 0.03 5.37", "O -4.52 -1.47 5.23", "Mg -0.02 -0.01 1.04 held", "O -4.47 1.48 1.00 held", "Mg -4.48 1.51 3.06", "O -0.01 -0.00 3.06", "Mg -1.40 -1.16 7.34", "O -4.45 1.51 5.08", "Mg -2.98 -0.01 1.04 held", "O -1.50 -1.49 1.00 held", "Mg -1.45 -1.46 3.20", "O -2.98 0.00 3.18", "Mg -3.02 -0.06 5.23", "O -1.53 -1.49 5.37", "Mg -5.95 -2.97 1.04 held", "O -4.47 -4.46 1.00 held", "Mg -4.42 -4.49 3.15", "O -5.94 -2.98 3.18", "Mg -5.94 -2.93 5.39", "O -4.53 -4.36 5.36", "Mg -2.98 -2.97 1.04 held", "O -7.43 -1.49 1.00 held", "Mg -7.47 -1.52 3.14", "O -2.98 -2.98 3.21", "Mg -3.03 -2.86 5.34", "O -7.40 -1.44 5.36", "O -3.55 2.45 7.47", "P -4.09 1.05 7.89", "O -5.56 0.79 7.45", "O -3.13 -0.03 7.33", "C -4.10 0.94 9.69", "C -3.01 0.41 10.39", "C -3.02 0.34 11.78", "C -4.12 0.80 12.50", "C -5.22 1.32 11.82", "C -5.21 1.39 10.42", "H -7.91 -1.87 6.08", "H -2.13 0.07 9.83", "H -2.16 -0.09 12.30", "H -4.13 0.74 13.59", "H -6.10 1.67 12.37", "H -6.08 1.80 9.90", "O -3.44 -5.25 7.81", "P -2.69 -4.08 8.48", "O -1.26 -4.55 8.91", "O -2.63 -2.87 7.53", "C -3.41 -3.53 10.03", "C -2.91 -3.99 11.26", "C -3.47 -3.54 12.45", "C -4.55 -2.65 12.43", "C -5.04 -2.19 11.21", "C -4.47 -2.61 10.01", "H -6.85 -2.40 8.33", "H -2.08 -4.70 11.27", "H -3.07 -3.89 13.41", "H -4.99 -2.30 13.36", "H -5.86 -1.46 11.17", "H -4.82 -2.21 9.06", "H -4.23 -4.71 6.23", "H -5.22 2.11 5.23"]}, "run_times": ["rev-vdW-DF2 relaxation of a molecule in VASP, with the learned potential PET-MAD-S choosing the steps, 2 runs (17 atoms): 363 to 450 s each on 32 vCPUs (AMD EPYC, Intel Xeon).", "single points of a molecule in VASP, in rev-vdW-DF2, optB88-vdW, BEEF-vdW (17 atoms): 207 s on 32 vCPUs (Intel Xeon).", "single points of a molecule in VASP, in r²SCAN+rVV10 (17 atoms): 248 s on 32 vCPUs (AMD EPYC).", "search over packings with the learned potential PET-MAD-S and D3, 32 runs (56 to 76 atoms): 373 to 1,033 s each on 32 vCPUs (AMD EPYC, Intel Xeon).", "rev-vdW-DF2 relaxation in VASP, with the learned potential PET-MAD-S choosing the steps, 11 runs (64 to 76 atoms): 202 to 368 s each on 32 vCPUs (AMD EPYC, Intel Xeon).", "rev-vdW-DF2 relaxation in VASP, with the learned potential PET-MAD-S choosing the steps, 6 runs (30 to 42 atoms): 182 to 1,138 s each on 16 vCPUs (AMD EPYC).", "single points in VASP, in rev-vdW-DF2, optB88-vdW, BEEF-vdW, 3 runs (64 to 76 atoms): 205 to 236 s each on 32 vCPUs (Intel Xeon).", "single points in VASP, in r²SCAN+rVV10, 6 runs (30 to 76 atoms): 148 to 277 s each on 32 vCPUs (AMD EPYC, Intel Xeon).", "single points in VASP, in rev-vdW-DF2, with spin, 3 runs (64 to 76 atoms): 206 to 273 s each on 32 vCPUs (AMD EPYC, Intel Xeon).", "single points in VASP, in rev-vdW-DF2, optB88-vdW, BEEF-vdW, 3 runs (30 to 42 atoms): 489 to 616 s each on 16 vCPUs (AMD EPYC, Intel Xeon)."]}